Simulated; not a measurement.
{"formula": "Ac2InSbO7", "space_group": "Imma", "property": "effective masses", "method": {"name": "r²SCAN without spin–orbit coupling or phonons, as the bare bands' conductivity masses, averaged over each edge's carriers at 300 K", "program": "The DFT code and BoltzTraP2 26.3.1", "known_error": "In our tests against HSE06 with spin–orbit coupling, r²SCAN's mean masses were 8% off for the electrons of 12 semiconductors and 13% off for the holes of nine, which were mostly too light."}, "notes": ["A carrier's mass is the harmonic mean over directions.", "The distance to the next band is the least at one k-point, among the states within 0.1 eV of the edge.", "The remaining notes are on the crystal's structure and ground state.", "The gap in r²SCAN is typically 20 to 30% too narrow, by our tests."], "structure": {"cell": {"a": 7.692, "b": 7.804, "c": 10.987}, "sites": [["In", "4c", 0.25, 0.25, 0.25], ["Ac", "4a", 0, 0, 0], ["Ac", "4d", 0.25, 0.25, 0.75], ["Sb", "4b", 0, 0, 0.5], ["O", "4e", 0, 0.25, 0.1607], ["O", "4e", 0, 0.25, 0.5622], ["O", "4e", 0, 0.25, 0.8741], ["O", "16j", 0.1896, 0.0346, 0.3783]], "relaxed_in": "r²SCAN", "starting_structure": "a guess, made by putting other elements into another crystal's structure, and relaxing or resizing it with learned potentials"}, "values": {"electron_mass_mₑ": 0.33, "electron_masses_by_direction_mₑ": {"along b": 0.32, "along c": 0.33, "along a": 0.33}, "electron_density_of_states_mass_mₑ": 0.32, "effective_density_of_conduction_states_at_300_K_per_cm3": 4.6e+18, "conduction_bottom_at": "Γ", "distance_to_the_next_conduction_band_eV": 2.44, "hole_mass_mₑ": 1.3, "hole_masses_by_direction_mₑ": {"along a": 0.72, "along b": 1.6, "along c": 2.9}, "hole_density_of_states_mass_mₑ": 1.4, "effective_density_of_valence_states_at_300_K_per_cm3": 4.2e+19, "valence_top_at": "Γ", "distance_to_the_next_valence_band_eV": 0.2}, "ground_state": {"method": "r²SCAN", "program": "dft", "energy_above_hull_meV_per_atom": 0, "magnetic_order": "none"}, "run_times": {"this_property": ["r²SCAN single point with band energies, 6 runs (22 atoms, 3×3×3 k-mesh): from 6 s (bands at 27 k-points) to 3.6 min (bands at 320 k-points) on 16 vCPUs, summing to 6.3 min.", "BoltzTraP2, band interpolation and Boltzmann transport (22 atoms, 5 bands, 224 irreducible k-points): 10 s on 4 vCPUs (Intel Xeon).", "Together these used 1.7 vCPU-hours."]}}